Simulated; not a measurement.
{"property": "local vibrational modes of a defect", "host": "4H-SiC", "formula": "SiC", "defect": "Al on a site of Si paired with C on a site of Si", "symbol": "Al_Si–C_Si", "charge": "-1", "space_group_of_the_host": "P6_3mc", "series": ["Local modes of C on a site of Si paired with another defect, in 4H-SiC", "Local modes of Al_Si–C_Si in 4H-SiC, by charge", "Local modes of Al_Si–C_Si(-1) across hosts"], "method": "Every value is calculated by DFT, and not measured, in the plane-wave PAW program VASP 6.6.1, and is in the meta-GGA r²SCAN unless it's under another method's name. The cell has 96 sites, on the lattice of r²SCAN in our DFT code, with one mean-value k-point, a cutoff of 500 eV and the PAW files Al, C_GW_new and Si. Its charge has a uniform background, and its forces no correction for that. Each run began with a rough one in PBEsol, from neutral atoms, whose mismatch in charge can set off a BRMIX warning there. The form and spin that it starts from were the lowest at this charge in HSE06, in a search of many sites, shapes and spins in our DFT code, on an earlier build, in which this charge is stable for some Fermi levels. That leaves out states whose carrier spreads into the host's bands. Such a search misses a lower form in about 4% of cases. r²SCAN relaxed that start, and moved the light atom (C#1) by ±0.02 Å along three axes. The other force constants began as the perfect supercell's in r²SCAN, with guessed springs for new bonds. Those that a local mode needs were then calculated, by further moves along it, until at least 95% of it lay along calculated moves. That analysis is by our own code. To compare methods, the screened hybrid HSE06 and the GGAs PBEsol and RPBE were each set to relax the defect in that cell, and to move it there along the highest of those modes, up to three (only the highest of a degenerate set), allowing for a small change in their shape. All keep that one lattice. Each method's own would change its values. There is no dispersion term, spin–orbit coupling, temperature or zero-point expansion of the lattice.", "lab_check": "For modes of heavier atoms, r²SCAN passed a check against 45 measured lines in semiconductors, with none in an oxide. It found no mode for one. Its harmonic values of the rest were 2.0% off on average and 9% at worst, and its changes between defects in one host were 8% off, with the right sign in 269 of the 270 that were over 3%. HSE06 was about 2% off, and PBEsol and RPBE 3 to 4% too low. Over both H and heavier atoms, 45 isotope shifts were 4.6% off. Most of the measured lines were read in abstracts, reviews and tables, and no mode in a gap of the host's bands was among them.", "known_error": "In 95 defects in oxides, nitrides and other crystals with wide gaps, a cell of about twice this size changed local modes by 0.5% on average and 2.6% at most, but for one that relaxed otherwise. A 2×2×2 k-mesh changed those of about 120 defects by 0.2% on average and 3% at most. Harder PAW files at 950 eV changed 115 defects' modes by 0.5% on average and 7% at most. Moving every atom changed three defects' by at most 0.2%. A mode near a band's edge can count as local in one cell and not in another, and one can be missed if it's weakly localised, above all in a gap, or if it lies mostly on a displaced neighbour. Under 1,000 cm⁻¹ HSE06's values, which come from its forces, are now and then rough. ", "definitions": "A local mode here lies outside the perfect crystal's phonon bands (over 1% above their top, or in a gap and 2.5% clear of them), and has at least 30% of its kinetic energy on the light atoms and their neighbours. The defect's other atoms may have modes of their own, which are given apart, and only where they were calculated and lie over 2% above the bands. The point group is that of the atoms within about 3 Å of the defect, to 0.05 Å. Modes that it makes degenerate are given as one, at their mean, since the cell's shape and its k-points can split them, and can lower the point group too. Wavenumbers are harmonic unless they're called anharmonic, and are for each element's commonest isotope. Whether a mode shows in infrared absorption or Raman scattering isn't calculated. A light atom's force constants and own wavenumbers are with every other atom held, along its three principal axes, and aren't lines of a spectrum. Its quartiles are those of the wavenumbers among which its kinetic energy along that axis is shared once all atoms move. Inside the host's bands these are rough, since they rest mostly on the perfect crystal's force constants, and are no sharp lines. A small v is a vacancy.", "structure_in_r²SCAN": {"shape": "One C lies on a 4-fold site of Si, with 4 C at 1.63 to 1.71 Å. One Al lies on a 4-fold site of Si, with 4 C at 1.97 to 2.02 Å. Those two atoms are 3.05 Å apart.", "point_group": "C1", "atoms_Å": {"C#1": "0.000 0.000 0.000", "C#2": "1.300 0.804 -0.565", "C#3": "-1.380 0.777 -0.544", "C#4": "0.011 -1.597 -0.549", "C#5": "0.011 -0.017 1.708", "Al#6": "3.045 -0.026 0.006"}, "largest_force_left_eV/Å": 0.003}, "electrons_in_r²SCAN": {"net_spin_μB": 0, "least_gap_within_one_spin_at_the_k_point_eV": 2.95, "energies_of_other_net_spins_above_it_unrelaxed_eV": {"2 μB": 2.93}}, "top_of_the_host's_phonon_bands_in_r²SCAN": "956 cm⁻¹, from the force constants of a perfect cell of 160 sites. Those lack the long-range field of the longest longitudinal optical waves, which may lie higher, or in a gap. Without that field a gap among the optical bands can also close, and a mode in it then isn't listed.", "local_modes": [{"r²SCAN_wavenumber_cm⁻¹": 702, "degeneracy": 1, "lies": "in the gap between the host's phonon bands, from 627 to 740 cm⁻¹", "motion": "It's mostly a motion of other atoms, with under a tenth of its kinetic energy on C#1.", "shares_of_its_kinetic_energy": {"C#3": 0.3, "C#4": 0.18, "C#5": 0.09, "C#1": 0.06, "C#2": 0.03}, "moves_for_a_longest_of_1": {"C#1": "0.40 0.17 -0.01", "C#2": "-0.18 -0.11 0.19", "C#3": "-0.70 0.56 -0.45", "C#4": "0.31 -0.66 -0.25", "C#5": "0.21 0.03 0.52"}, "changes_of_bonds_with_those_moves": {"C#1–C#2": -0.67, "C#1–C#3": 1.22, "C#1–C#4": 0.86, "C#1–C#5": 0.53}, "isotopes_in_r²SCAN": [{"change": "¹³C in place of ¹²C at C#1", "wavenumber_cm⁻¹": 701, "shift_cm⁻¹": -1.6}], "by_method_cm⁻¹": {"r²SCAN": 702, "HSE06": 726, "PBEsol": 712, "RPBE": 711}, "methods'_range_as_%_of_their_mean": 3.3}, {"r²SCAN_wavenumber_cm⁻¹": 680, "degeneracy": 1, "lies": "in the gap between the host's phonon bands, from 627 to 740 cm⁻¹", "shares_of_its_kinetic_energy": {"C#4": 0.29, "C#3": 0.25, "C#1": 0.14, "C#5": 0.05}, "moves_for_a_longest_of_1": {"C#1": "-0.29 0.63 -0.13", "C#2": "-0.16 0.18 -0.04", "C#3": "0.72 -0.40 0.41", "C#4": "0.04 -0.89 -0.45", "C#5": "-0.09 0.18 0.37", "Al#6": "0.05 -0.07 0.00"}, "changes_of_bonds_with_those_moves": {"C#1–C#2": -0.15, "C#1–C#3": -1.49, "C#1–C#4": 1.54, "C#1–C#5": 0.51}, "isotopes_in_r²SCAN": [{"change": "¹³C in place of ¹²C at C#1", "wavenumber_cm⁻¹": 677, "shift_cm⁻¹": -3.5}], "by_method_cm⁻¹": {"r²SCAN": 680, "HSE06": 717, "PBEsol": 702, "RPBE": 698}, "methods'_range_as_%_of_their_mean": 5.2}, {"r²SCAN_wavenumber_cm⁻¹": 662, "degeneracy": 1, "lies": "in the gap between the host's phonon bands, from 627 to 740 cm⁻¹", "motion": "It's mostly a motion of other atoms, with under a tenth of its kinetic energy on C#1.", "shares_of_its_kinetic_energy": {"C#5": 0.5, "C#4": 0.12, "C#1": 0.09}, "moves_for_a_longest_of_1": {"C#1": "-0.03 -0.14 -0.39", "C#2": "-0.04 -0.06 -0.02", "C#3": "0.12 -0.09 0.02", "C#4": "-0.06 0.48 0.10", "C#5": "0.05 -0.09 0.99"}, "changes_of_bonds_with_those_moves": {"C#1–C#3": -0.23, "C#1–C#4": -0.74, "C#1–C#5": 1.38}, "isotopes_in_r²SCAN": [{"change": "¹³C in place of ¹²C at C#1", "wavenumber_cm⁻¹": 660, "shift_cm⁻¹": -1.9}, {"change": "¹³C in place of ¹²C at C#5", "wavenumber_cm⁻¹": 648, "shift_cm⁻¹": -13.7}], "by_method_cm⁻¹": {"r²SCAN": 662, "HSE06": 698, "PBEsol": 685, "RPBE": 680}, "methods'_range_as_%_of_their_mean": 5.3}], "light_atoms_in_r²SCAN": [{"atom": "C#1", "neighbours_Å": {"C#2": 1.629, "C#3": 1.675, "C#4": 1.689, "C#5": 1.708}, "principal_axes": [{"axis": "-0.87 -0.44 0.22", "force_constant_eV/Å²": 23.1, "own_wavenumber_cm⁻¹": 724, "quartiles_cm⁻¹": [610, 700, 860]}, {"axis": "-0.39 0.89 0.25", "force_constant_eV/Å²": 20.3, "own_wavenumber_cm⁻¹": 678, "quartiles_cm⁻¹": [580, 640, 800]}, {"axis": "0.30 -0.13 0.94", "force_constant_eV/Å²": 19.9, "own_wavenumber_cm⁻¹": 671, "quartiles_cm⁻¹": [580, 620, 790]}]}], "bonds_by_method_Å": {"mean from C#1 to C#2, C#3 and C#4": {"r²SCAN": 1.664, "HSE06": 1.653, "PBEsol": 1.645, "RPBE": 1.653}}, "host_crystal": {"primitive_cell_Å": ["3.0779 0.0000 0.0000", "-1.5390 2.6655 0.0000", "0.0000 0.0000 10.0772"], "supercell_matrices": {"96 sites": [[4, 2, 0], [-2, 2, 0], [1, 2, 1]]}}, "run_times": ["r²SCAN relaxation, force constants and local modes, in VASP, in the small cell (96 atoms): 4,107 s on 16 vCPUs (AMD EPYC).", "HSE06 relaxation and displacements, in VASP, in the small cell (96 atoms): 1,307 s on 32 vCPUs (AMD EPYC).", "PBEsol relaxation and displacements, in VASP, in the small cell (96 atoms): 234 s on 16 vCPUs (AMD EPYC).", "RPBE relaxation and displacements, in VASP, in the small cell (96 atoms): 276 s on 16 vCPUs (AMD EPYC).", "r²SCAN single point at another spin, in VASP, in the small cell (96 atoms): 105 s on 16 vCPUs (AMD EPYC)."]}